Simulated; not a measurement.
{"formula": "Ru5Zn2B4", "space_group": "Pbam", "property": "Bader charges", "method": {"name": "r²SCAN, with Bader's analysis of the density", "program": "our DFT code", "known_error": "In our tests on over 100 crystals, our DFT code's and VASP's mean charges of an element differed by 0.01 e in the median, and by about 0.3 e at most, in perchlorates, where our DFT code's match a calculation with all the electrons."}, "notes": ["Sites are numbered by element in the order of the structure's list, and are given only where an element's atoms differ by 0.05 e or more.", "A Bader charge is not an oxidation state: in a salt it's usually smaller, and in an alloy it also counts how the atoms share the space.", "Our own script averages the atoms' charges, and gives any maximum of the density on a bond between two like atoms of a non-metal or metalloid to those atoms.", "Electrons between the atoms, as in an electride, count as an atom's unless the density has a maximum there."], "values": {"mean_charges_e": {"Ru": -0.1, "Zn": 0.61, "B": -0.18}, "charges_of_unlike_sites_e": {"Ru1": -0.2, "Ru2": -0.22, "Ru3": 0.06, "B1": -0.13, "B2": -0.23}, "mean_basin_volumes_Å3": {"Ru": 14.1, "Zn": 10.4, "B": 7.2}}, "structure": {"cell": {"a": 8.274, "b": 9.964, "c": 2.92}, "sites": [["Ru", "2a", 0, 0, 0], ["Ru", "4g", 0.1238, 0.2671, 0], ["Ru", "4g", 0.1525, 0.5517, 0], ["Zn", "4h", 0.1288, 0.8093, 0.5], ["B", "4h", 0.0452, 0.4125, 0.5], ["B", "4h", 0.1504, 0.104, 0.5]], "relaxed_in": "r²SCAN", "starting_structure": "a guess, made by putting other elements into another crystal's structure, and relaxing or resizing it with learned potentials"}, "ground_state": {"method": "r²SCAN", "program": "our DFT code", "energy_above_hull_meV_per_atom": 43, "magnetic_order": "none"}, "run_times": {"this_property": ["Our DFT code, r²SCAN single point with Bader charges (22 atoms, 390 k-points): 52 s on 16 vCPUs (Intel Xeon)."]}}